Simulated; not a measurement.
{"formula": "Nb3Mo2Rh", "space_group": "Cmmm", "property": "Bader charges", "method": {"name": "r²SCAN, with Bader's analysis of the density", "program": "our DFT code", "known_error": "In our tests on over 100 crystals, our DFT code's and VASP's mean charges of an element differed by 0.01 e in the median, and by about 0.3 e at most, in perchlorates, where our DFT code's match a calculation with all the electrons."}, "notes": ["Sites are numbered by element in the order of the structure's list, and are given only where an element's atoms differ by 0.05 e or more.", "A Bader charge is not an oxidation state: in a salt it's usually smaller, and in an alloy it also counts how the atoms share the space.", "Our own script averages the atoms' charges, and gives any maximum of the density on a bond between two like atoms of a non-metal or metalloid to those atoms.", "Electrons between the atoms, as in an electride, count as an atom's unless the density has a maximum there."], "structure": {"cell": {"a": 4.535, "b": 13.615, "c": 6.386}, "sites": [["Nb", "4k", 0, 0, 0.2472], ["Nb", "8n", 0, 0.3349, 0.2445], ["Mo", "2b", 0.5, 0, 0], ["Mo", "2c", 0.5, 0, 0.5], ["Mo", "4i", 0, 0.1674, 0], ["Rh", "4j", 0, 0.1676, 0.5]], "relaxed_in": "r²SCAN", "starting_structure": "a guess, made by putting other elements into another crystal's structure, and relaxing or resizing it with learned potentials"}, "values": {"mean_charges_e": {"Nb": 0.81, "Mo": -0.56, "Rh": -1.29}, "charges_of_unlike_sites_e": {"Nb1": 0.77, "Nb2": 0.82, "Mo1": -0.58, "Mo2": -0.52, "Mo3": -0.58}, "mean_basin_volumes_Å3": {"Nb": 14.5, "Mo": 17.8, "Rh": 19.5}}, "ground_state": {"method": "r²SCAN", "program": "our DFT code", "energy_above_hull_meV_per_atom": 12, "magnetic_order": "none"}, "run_times": {"this_property": ["Our DFT code, r²SCAN single point with Bader charges (12 atoms, 432 k-points): 68 s on 4 vCPUs (AMD EPYC)."]}}